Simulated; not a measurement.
{"formula": "Fr2UTe3O12", "space_group": "R-3m", "property": "orbital make-up of the electronic states", "method": {"name": "r²SCAN, with Löwdin's projections of the states", "program": "our DFT code", "known_error": "In our tests on 61 crystals, our DFT code and VASP agreed within 0.05 eV on a centre and 1 point on a share nine times in ten, but another choice of orbitals often changes a share by 10 to 60% of itself, and typically moves a centre by 0.1 eV, or by 0.3 for an early metal's d and 0.7 for a metal's p."}, "notes": ["Our DFT code projects the states on free atoms' orbitals, made orthogonal by Löwdin's method, and our own script averages over energy, so counts and shares are approximate.", "A shell's centre is the mean energy of the middle 80% of its filled states, over all its element's atoms, and its marks are the means around their 10% and 90% points. Its count includes its share of the bonds, so a formally empty shell has one too.", "What a shell has below the lowest energy that is counted, as in the 2s bands of N, O and F, is left out, so its count can be short.", "Energies are from the Fermi level, and states are counted down to −12 eV, or −17 for Te 5s. A shell may have gaps between its marks, so its centre is a mean and needn't be a level. Weight in a distant band can pull a mark far out, and the centre too.", "In reality the 5f states of U are much changed by spin–orbit coupling and by correlation, which are left out, so their figures are only a rough guide.", "Densities of states are of both spins, and are converged to about 5%, except beside narrow peaks and in dips. Those at the Fermi level are averaged over about 0.1 eV, so beside a steep edge they take in its tail.", "The empty d shell of Fr isn't projected on, though those of Ca, Sr and Ba are. So the other atoms' figures take in part of that weight, and can read up to about a fifth higher than they would beside one of those three.", "The rest of the states lies in shells that aren't named, such as most elements' outer s, or in no orbital, as between the atoms. Most metals' empty p shells aren't projected on, so their neighbours' counts and shares take in part of that weight.", "The d shell of U is wide enough to take in part of the neighbours' states, so its weight in the filled states and at the Fermi level can be too high.", "These states are calculated without spin–orbit coupling, which would split Te 5p.", "The remaining notes are on the crystal's structure and ground state.", "Nearly all the compounds of Fr from which the hull is built are copies of like elements' compounds, so a missing competing phase is likelier than usual.", "A partly filled 5f shell has several states in r²SCAN, and a calculation can end in one that is up to 0.1 eV per atom above the lowest, with another gap and another ranking of the magnetic orders.", "The ground state's moments on uranium are the spins alone, without the orbital moments that spin–orbit coupling brings. The real moments on uranium, and their order, may be quite different, or they may vanish.", "r²SCAN can give a metal moments that are too large, or that the real one lacks, and can choose the wrong order."], "caution": "The crystal's structure or ground state is in some doubt; see the notes after the results.", "structure": {"cell": {"a": 7.379, "c": 19.05}, "sites": [["Fr", "6c", 0, 0, 0.3789], ["U", "3a", 0, 0, 0], ["Te", "9d", 0.5, 0, 0.5], ["O", "18h", 0.1291, 0.8709, 0.1843], ["O", "18h", 0.1349, 0.8651, 0.9327]], "relaxed_in": "r²SCAN", "starting_structure": "a guess, made by putting other elements into another crystal's structure, with its cell estimated from like compounds, by learned potentials and a fit to DFT's volumes"}, "values": {"filled_shells": {"U 6d": {"electrons_per_atom": 1.6, "centre_eV": -5.48, "lower_mark_eV": -7.8, "upper_mark_eV": -3.5}, "U 5f": {"electrons_per_atom": 2.6, "centre_eV": -2.33, "lower_mark_eV": -5.4, "upper_mark_eV": -0.5}, "Te 5s": {"electrons_per_atom": 0.8, "centre_eV": -11.11, "lower_mark_eV": -13.3, "upper_mark_eV": -2.3}, "Te 5p": {"electrons_per_atom": 1.2, "centre_eV": -7.72, "lower_mark_eV": -9.6, "upper_mark_eV": -5.4}, "O 2p": {"electrons_per_atom": 4.8, "centre_eV": -4.49, "lower_mark_eV": -7.7, "upper_mark_eV": -3.0}}, "states_at_the_fermi_level_per_eV_per_atom": 0.093, "mean_states_per_eV_per_atom_in_ranges_from_the_fermi_level": {"−1.5 to 0 eV": 0.074, "−0.3 to 0 eV": 0.085, "0 to 0.3 eV": 0.094, "0 to 1.5 eV": 0.15}, "shares_at_the_fermi_level_percent": {"O 2p": 34, "Te 5s": 28, "U 5f": 20, "Te 5p": 3, "U 6d": 2, "the rest": 12}, "states_at_the_fermi_level_per_eV_per_atom_of_its_element": {"U 6d": 0.04, "U 5f": 0.34, "Te 5s": 0.15, "Te 5p": 0.016, "O 2p": 0.048}}, "ground_state": {"method": "r²SCAN", "program": "our DFT code", "energy_above_hull_meV_per_atom": 0, "magnetic_order": "antiferromagnetic", "kind_of_order_is_decided_in_this_method": false}, "notes_on_the_results": {"notes": ["Within 1.5 eV of the Fermi level the density of states, per eV and atom and averaged over about 0.1 eV, is highest (0.47) at the upper end of that range. Unaveraged, it is under 0.002, as in a gap or a very light band, from about −2.43 to −0.73 eV.", "The remaining notes are on the crystal's structure and ground state.", "The magnetic order is undecided, since the lowest states are too close to rank with confidence.", "The ground state's Fermi level lies about 0.7 eV above a gap of about 1.7 eV, with 4 electrons between them for every 36 atoms. r²SCAN puts the filled 5f levels of uranium too high and the empty ones too low, which can close a gap. Such salts are usually insulators, so the real crystal may well have a gap."]}, "run_times": {"this_property": ["Our DFT code, r²SCAN single point with density of states (36 atoms, 108 k-points, 726-point k-mesh for the density of states, spin-polarised): 2.5 min on 16 vCPUs (AMD EPYC)."]}}